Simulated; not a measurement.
{"solid": "VF2", "about": "A crystal that was calculated as a possible film or rival in conductors' atomic layer deposition. It may be unstable, or no solid at these temperatures. It was relaxed from a database's structure, with no shaking. No other forms were searched, so this needn't be the lowest or the usual one.", "method": "Plane-wave PAW DFT, with no Hubbard U or spin–orbit coupling. rev-vdW-DF2 made the structures, and the other functionals are single points on those. Each energy had a search for lower electronic states, and is extrapolated to no smearing. optB88-vdW is close kin to rev-vdW-DF2, so their agreement shows little, and RPBE has no dispersion, which leaves layered and molecular crystals strained or unbound. Every functional's thermal terms come from rev-vdW-DF2's harmonic phonons (by phonopy), at a fixed volume, with no electronic, magnetic or configurational entropy. Melting, sublimation and other changes of phase are ignored.", "lab_check": "This sort of solid hasn't been checked against measurements here.", "formation_in_eV_an_atom": {"from": "solid V and F₂ as an ideal gas at 1 bar", "static_energy": {"rev-vdW-DF2": -2.543, "r²SCAN+rVV10": -3.075, "optB88-vdW": -2.685, "RPBE": -2.399}, "agreement_on_that": "The methods agree on the sign, and range over 0.68 eV an atom, or 25% of their mean.", "enthalpy_at_298_K": {"rev-vdW-DF2": -2.531, "r²SCAN+rVV10": -3.063, "optB88-vdW": -2.673, "RPBE": -2.387}, "free_energy_at_200_°C": {"rev-vdW-DF2": -2.266, "r²SCAN+rVV10": -2.798, "optB88-vdW": -2.408, "RPBE": -2.122}, "free_energy_at_300_°C": {"rev-vdW-DF2": -2.212, "r²SCAN+rVV10": -2.744, "optB88-vdW": -2.353, "RPBE": -2.068}, "free_energy_at_400_°C": {"rev-vdW-DF2": -2.158, "r²SCAN+rVV10": -2.69, "optB88-vdW": -2.3, "RPBE": -2.015}}, "in_rev-vdW-DF2": {"space_group": "P4_2/mnm (136)", "volume_in_Å³_an_atom": 12.45, "shortest_distances_in_Å": {"F–F": 2.613, "F–V": 2.072, "V–V": 3.272}, "structure": {"cell": {"a_Å": 4.777, "b_Å": 4.777, "c_Å": 3.272, "alpha": 90.0, "beta": 90.0, "gamma": 90.0}, "fractional_positions": "V 0.5000 0.5000 0.5000; V 0.0000 0.0000 0.0000; F 0.6933 0.6933 0.0000; F 0.8067 0.1933 0.5000; F 0.3067 0.3067 0.0000; F 0.1933 0.8067 0.5000"}, "phonons": {"atoms_in_the_supercell": 48, "highest_in_cm⁻¹_with_no_LO–TO_splitting": 502, "zero_point_energy_in_eV_an_atom": 0.051, "entropy_at_298_K_in_J/K_a_mole_of_formula_units": 70.5}}, "Kohn–Sham_gap_in_eV_on_the_k-mesh,_which_can_miss_the_band_edges_or_a_crossing": {"rev-vdW-DF2": 1.22, "r²SCAN+rVV10": 1.44, "optB88-vdW": 1.33, "RPBE": 1.53}, "moments_in_μB": {"rev-vdW-DF2": {"largest_on_an_atom": 2.65, "net_a_formula_unit": 0.0}, "r²SCAN+rVV10": {"largest_on_an_atom": 2.77, "net_a_formula_unit": 3.0}, "optB88-vdW": {"largest_on_an_atom": 2.65, "net_a_formula_unit": 0.0}, "RPBE": {"largest_on_an_atom": 2.67, "net_a_formula_unit": 0.0}}, "doubts": ["Only collinear magnetic orders that fit this cell were searched. Without a U these functionals describe such a salt's open d shells poorly.", "Some of these results are doubtful; see the notes after them."], "notes_on_the_results": {"doubts": ["0.4% of its modes are imaginary, down to 65i cm⁻¹, so either this structure would distort or the supercell or its k-mesh is too small. They count as 50 cm⁻¹, which makes its entropy doubtful."]}, "run_times": ["rev-vdW-DF2 relaxation of a crystal (6 atoms): 7 s on 16 vCPUs (AMD EPYC).", "rev-vdW-DF2 single point, with a search for lower electronic states (6 atoms): 13 s on 16 vCPUs (AMD EPYC).", "r²SCAN+rVV10 single point, with a search for lower electronic states (6 atoms): 12 s on 16 vCPUs (AMD EPYC).", "optB88-vdW single point, with a search for lower electronic states (6 atoms): 9 s on 16 vCPUs (AMD EPYC).", "RPBE single point, with a search for lower electronic states (6 atoms): 7 s on 16 vCPUs (Intel Xeon).", "rev-vdW-DF2 forces for phonopy's finite displacements, in the DFT code (48 atoms): 142 s on 16 vCPUs (Intel Xeon)."]}